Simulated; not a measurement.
{"formula": "Cs2ThS3", "space_group": "C2/m", "property": "effective masses", "method": {"name": "r²SCAN+rVV10 without spin–orbit coupling or phonons, as the bare bands' conductivity masses, averaged over each edge's carriers at 300 K", "program": "The DFT code and BoltzTraP2 26.3.1", "known_error": "We have no test on the bands of thorium, whose masses depend strongly on the functional."}, "notes": ["A carrier's mass is the harmonic mean over directions.", "The distance to the next band is the least at one k-point, among the states within 0.1 eV of the edge.", "In reality an actinide's 5f bands are much changed by spin–orbit coupling and by correlation, which are left out, so the figures for any edge that is made of them are only a rough guide.", "Coordinates of k are in the reciprocal axes of the conventional cell.", "The remaining notes are on the crystal's structure and ground state.", "The gap in r²SCAN+rVV10 is typically 20 to 30% too narrow, by our tests."], "caution": "Some of these results are doubtful; see the notes after them.", "values": {"electron_mass_mₑ": 1.0, "electron_masses_by_direction_mₑ": {"at 6° from the normal to the bc plane": 0.9, "along b": 0.92, "at 6° from c": 1.4}, "electron_density_of_states_mass_mₑ": 2.1, "effective_density_of_conduction_states_at_300_K_per_cm3": 7.9e+19, "conduction_bottom_at": "zone-boundary point k = (0.5, 0.5, −0.5)", "distance_to_the_next_conduction_band_eV": 0.18, "hole_mass_mₑ": 1.6, "hole_masses_by_direction_mₑ": {"at 14° from a": 0.96, "along b": 1.6, "at 14° from the normal to the ab plane": 5.1}, "hole_density_of_states_mass_mₑ": 1.7, "effective_density_of_valence_states_at_300_K_per_cm3": 5.8e+19, "valence_top_at": "Γ", "distance_to_the_next_valence_band_eV": 0.16}, "structure": {"cell": {"a": 7.647, "b": 13.172, "c": 8.45, "beta": 107.68}, "sites": [["Cs", "2a", 0, 0, 0], ["Cs", "2d", 0, 0.5, 0.5], ["Cs", "4g", 0, 0.3517, 0], ["Th", "4h", 0, 0.1679, 0.5], ["S", "4i", 0.1741, 0, 0.6895], ["S", "8j", 0.2355, 0.1967, 0.3026]], "relaxed_in": "r²SCAN+rVV10", "starting_structure": "a guess, made by putting other elements into another crystal's structure, and relaxing or resizing it with learned potentials"}, "ground_state": {"method": "r²SCAN+rVV10", "program": "dft", "energy_above_hull_meV_per_atom": 0, "magnetic_order": "none"}, "notes_on_the_results": {"notes": ["HSE06 puts the conduction bottom at zone-boundary point k = (0, 1, 0), so the electrons' masses may differ from these.", "The remaining notes are on the crystal's structure and ground state.", "Learned potentials relaxed some other structures of this formula and put them higher, and DFT didn't calculate them, so one may still be lower."]}, "run_times": {"this_property": ["r²SCAN+rVV10 single point with band energies, 5 runs (12 atoms, 3×3×3 k-mesh): from 13 s (bands at 52 k-points) to 31 s (bands at 320 k-points) on 16 vCPUs (Intel Xeon), summing to 1.8 min.", "BoltzTraP2, band interpolation and Boltzmann transport (12 atoms, 7 bands, 569 irreducible k-points): 5 s on 4 vCPUs (Intel Xeon).", "Together these used 30 vCPU-minutes."]}}